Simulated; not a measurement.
{"formula": "ZrCu4Ge2", "space_group": "P4_2/mnm", "property": "plasma frequency and Fermi velocity", "method": {"name": "r²SCAN", "program": "The DFT code and BoltzTraP2 26.3.1", "known_error": "In our tests on 28 metals, its plasma frequencies missed the measured ones by 13% in the median and were mostly too high, most of all in the magnets Fe and FeSn, at 1.7 and 2.6 times the measured."}, "notes": ["BoltzTraP2 interpolated the bands from 270 irreducible k-points. The sums over the Fermi surface are at 300 K, without spin–orbit coupling. The plasma frequency is Drude's, unscreened. All electrons are taken to have one mean free path λ, which isn't calculated. Correlations that make electrons heavier are left out."], "values": {"plasma_frequency_eV": 3.86, "rms_fermi_velocity_1e5_m_per_s": 4.84, "resistivity_times_mean_free_path_1e-16_ohm_m2": 17.2, "lowest_plasma_frequency_eV": 3.76, "highest_plasma_frequency_eV": 4.06, "resistivity_times_mean_free_path_along_best_axis_1e-16_ohm_m2": 16.5, "resistivity_times_mean_free_path_along_worst_axis_1e-16_ohm_m2": 17.6}, "structure": {"cell": {"a": 7.137, "c": 3.892}, "sites": [["Zr", "2a", 0, 0, 0], ["Cu", "8i", 0.1499, 0.5961, 0], ["Ge", "4f", 0.2882, 0.2882, 0]], "relaxed_in": "r²SCAN", "starting_structure": "a guess, made by putting other elements into another crystal's structure, and relaxing or resizing it with learned potentials"}, "ground_state": {"method": "r²SCAN", "program": "dft", "energy_above_hull_meV_per_atom": 10, "magnetic_order": "none"}, "notes_on_the_results": {"notes": ["The plasma frequency is 3.76 eV in the ab plane and 4.06 along c, with a root mean square of 3.86. On their own k-mesh, these sums have 0.35 states per eV and atom at the Fermi level.", "The resistivity times λ is 17.6 × 10⁻¹⁶ Ω m² in the ab plane and 16.5 along c, with a harmonic mean of 17.2."]}, "run_times": {"this_property": ["r²SCAN single point with band energies (14 atoms, 216 k-points, bands at 54 k-points): 41 s on 4 vCPUs (Intel Xeon).", "r²SCAN single point with band energies, 4 runs (14 atoms, 216 k-points): from 11 s (bands at 120 k-points) to 35 s (bands at 320 k-points) on 16 vCPUs, summing to 83 s.", "BoltzTraP2, band interpolation and Boltzmann transport, 3 runs (14 atoms, 6 bands): from 4 s (120 irreducible k-points) to 5 s (270 irreducible k-points) on 4 vCPUs (AMD EPYC), summing to 14 s.", "Together these used 26 vCPU-minutes."]}}